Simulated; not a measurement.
{"property": "nucleation of a metal on a surface: a small cluster, flat against heaped", "metal": "Mg", "atoms": 3, "substrate": "bare GaN(10-10)", "series": ["Mg clusters on bare GaN(10-10), by the number of atoms", "Clusters of 3 atoms on bare GaN(10-10), by the metal", "Clusters of 3 Mg atoms, by the substrate"], "slab": "The slab was cut from the bulk crystal, with 4 bilayers and a bare, relaxed back. The lowest 2 are held. Its cell has 96 atoms.", "method": "Plane-wave PAW DFT, with a dipole correction, a 2×2 k-mesh and 0.03 eV of Gaussian smearing, from which the energies are extrapolated to none. r²SCAN+rVV10 (cutoff 510 eV) chose the structures. PBEsol (510 eV) and rev-vdW-DF2 (510 eV) relaxed those again wherever they give a value, with no wider search. All are on r²SCAN+rVV10's lattice. In the DFT code each final energy had a search for lower electronic states with collinear spins, which doesn't try every magnetic order. There is no spin–orbit, zero-point or thermal term, and no vibrations were calculated. The free atom is in each method's lowest state, which needn't be the real atom's.", "search": "The learned potentials PET-MAD-S v1.6.0 and PET-OMat-S v1.0.0 (with D3) and a third one relaxed 410 random, grown and altered starts, and any that split or came within 4.3 Å of its periodic image was dropped. r²SCAN+rVV10 at 450 eV on a 1×1 k-mesh shifted off Γ began to relax 19 of their low structures, and went on with 5, of which 2 had the full settings. A potential also chose some of the relaxations' steps, but every structure here ends on DFT's own forces (at most 0.06 eV/Å, or 0.08 in the other relaxed methods).", "definitions": "A cluster is heaped if an atom sits on top of others, or stands over 1.2 Å above one and clearly further from the slab, so an upright one counts. Any other is called flat, and can be tilted, puckered or even three-dimensional. Either may be a saddle. One under which a bond of the slab has parted counts apart, as reacted. Reactions, alloying and defects weren't searched for. But for their difference, the energies are of the lower of flat and heaped, and a positive binding is a gain.", "known_errors": "This method missed our own marks against measurements. In r²SCAN+rVV10, dimers' binding on metals had a median error of 47% (0.09 eV; always guessing the measured median gives 34%), too strong in 6 of 14, with the right sign in 10 of 11 changes over 0.1 eV. Lone atoms' binding, nearly all on metals, had a median error of 26% (0.53 eV; always guessing the measured median gives 15%), too strong in 21 of 26, with the right sign in 48 of 62 changes over 0.1 eV. Whether the flat cluster of six is the lower gave the observed wetting in 50 of 59 pairs, and wrongly said 'wets' in 9 and 'does not wet' in 0, while guessing that metals alone are wetted gets 50. No nitride, silica or passivated face was among these. A search of twice the effort from another seed, on 25 random pairs of this sort, ended over 0.1 eV lower for 8 of 129 structures and as much higher for 1 (by at most 1.2 eV, or 11% of that one's binding against free atoms). It found 6 forms that the first hadn't, and missed 3. With a denser mesh (and a metal one layer thicker) or a wider sheet, the binding per atom of 12 clusters of four against free atoms moved by at most 0.09 eV (2%). Heaped less flat moved by at most 0.11 eV (10% of its mean size), but for one case whose new search missed the lowest heap, by 2.0 eV.", "doubts": ["Some of these results are doubtful; see the notes after them."], "energies_eV": {"heaped less flat, for the whole cluster (positive if flat is lower)": {"r²SCAN+rVV10": 0.62}, "binding per atom, against lone adatoms": {"r²SCAN+rVV10": 0.07}, "binding of the last atom, against a lone adatom": {"r²SCAN+rVV10": 0.19}, "energy per atom over the bulk metal": {"r²SCAN+rVV10": -0.1}, "binding per atom, against free atoms": {"r²SCAN+rVV10": 1.91}}, "changes_of_form": ["In PBEsol the flat cluster fell apart.", "In rev-vdW-DF2 the flat cluster fell apart."], "structures_in_r²SCAN+rVV10": {"surface_cell_ang": [[10.85, 0.0], [-4.94, 9.09]], "flat": {"shape": "planar", "raised_atoms": 0, "distances_between_neighbours_ang": [3.0, 3.78], "each_atom's_nearest_in_the_slab_ang": ["N 2.05", "N 2.19, N 2.23, Ga 2.48", "N 2.06"], "heights_over_the_clean_slab's_highest_atom_but_H_ang": [1.75, 1.31, 1.99], "largest_move_of_a_slab_atom_but_H_ang": 0.49, "bader_charge_e": 3.44, "atoms'_Hirshfeld_moments_muB": [0.2, 0.1, 0.4], "moment_of_the_cell_muB": 2.0, "highest_filled_and_lowest_empty_level_on_the_mesh_from_the_vacuum_eV": [-3.73, -2.93], "binding_within_the_cluster_lifted_off_and_frozen_eV": 0.23, "binding_of_that_frozen_cluster_to_the_slab_eV": 5.52, "distance_to_its_periodic_image_ang": 5.4, "atoms_from_its_middle_ang": ["Mg 0.11 2.63 0.07", "Mg 1.23 -2.66 -0.38", "Mg -1.34 0.02 0.31"], "nearest_slab_atoms_ang": ["N 0.68 1.66 -1.64", "N -2.06 0.13 -1.62", "N 3.03 -2.89 -1.61", "N 0.44 -4.30 -1.64", "Ga 1.53 -3.11 -2.80", "Ga -1.13 -1.62 -1.66", "Ga -0.90 4.56 -1.46", "N 0.56 -1.42 -2.65", "Ga 1.58 -0.04 -1.61", "Ga -1.01 1.44 -2.57", "Ga 1.79 2.99 -2.53", "N -1.92 3.18 -2.59"]}, "heaped": {"shape": "planar", "raised_atoms": 1, "distances_between_neighbours_ang": [2.83, 3.22], "each_atom's_nearest_in_the_slab_ang": ["N 1.97", "Ga 3.21", "N 2.09"], "heights_over_the_clean_slab's_highest_atom_but_H_ang": [1.67, 3.19, 1.84], "largest_move_of_a_slab_atom_but_H_ang": 0.51, "bader_charge_e": 2.46, "atoms'_Hirshfeld_moments_muB": [0.0, 0.0, 0.0], "moment_of_the_cell_muB": 0.0, "highest_filled_and_lowest_empty_level_on_the_mesh_from_the_vacuum_eV": [-3.92, -3.09], "binding_within_the_cluster_lifted_off_and_frozen_eV": 0.14, "binding_of_that_frozen_cluster_to_the_slab_eV": 4.98, "distance_to_its_periodic_image_ang": 5.0, "atoms_from_its_middle_ang": ["Mg 1.30 -2.39 -0.56", "Mg -0.06 0.10 0.96", "Mg -1.24 2.29 -0.40"], "nearest_slab_atoms_ang": ["N 1.78 -3.28 -2.25", "N -0.69 1.27 -2.13", "Ga -2.24 4.12 -1.99", "Ga 0.22 -0.40 -2.20", "Ga 0.09 -3.50 -3.12", "Ga 2.89 -1.98 -3.12", "Ga -2.39 1.07 -3.07", "Ga 0.41 2.59 -3.07", "N -0.83 -1.77 -3.13", "N 1.94 -0.27 -3.13"]}}, "lone_adatom": {"binding_against_the_free_atom_eV": {"r²SCAN+rVV10": 1.84, "PBEsol": 1.66, "rev-vdW-DF2": 1.62}, "in_r²SCAN+rVV10": {"each_atom's_nearest_in_the_slab_ang": ["N 2.02"], "heights_over_the_clean_slab's_highest_atom_but_H_ang": [1.68], "largest_move_of_a_slab_atom_but_H_ang": 0.44, "bader_charge_e": 1.14, "atoms'_Hirshfeld_moments_muB": [0.0], "moment_of_the_cell_muB": 0.0, "highest_filled_and_lowest_empty_level_on_the_mesh_from_the_vacuum_eV": [-4.46, -3.15]}}, "free_atom's_unpaired_electrons": {"r²SCAN+rVV10": 0.0, "PBEsol": 0.0, "rev-vdW-DF2": 0.0, "HSE06+D3(BJ)": 0.0}, "bulk_metal_cohesive_energy_eV": {"r²SCAN+rVV10": 1.82, "PBEsol": 1.72, "rev-vdW-DF2": 1.37}, "clean_slab_in_r²SCAN+rVV10": {"band_edges_from_the_vacuum_on_a_2x2_mesh_through_Gamma_eV": [-5.87, -3.91]}, "other_runs": "Those of the lone adatom, the clean slab and the other references are in this pair's record of two atoms, and each smaller cluster's in its own.", "notes_on_the_results": {"doubts": ["The lone adatom is only metastable. A separate search found one that stretches or opens a bond of the surface, and is more strongly bound by 0.95 eV in r²SCAN+rVV10 (34% of its binding)."]}, "run_times": ["relaxations with a learned potential, and not DFT, 4 runs (99 atoms): 1 to 12 s each on one shared H100.", "search for a cluster's structures on the learned potential PET-MAD-S v1.6.0 (99 atoms): 427 s on 8 vCPUs (Intel Xeon).", "search for a cluster's structures on the learned potential PET-OMat-S v1.0.0 (99 atoms): 708 s on 8 vCPUs (AMD EPYC).", "r²SCAN+rVV10 points of a first look at a cluster, in the DFT code, 11 runs (99 atoms): 11 to 15 s each on one H100.", "r²SCAN+rVV10 points of a first look at a cluster (first steps chosen on PET-MAD-S v1.6.0, corrected to them), in the DFT code, 6 runs (99 atoms): 19 to 22 s each on one H100.", "r²SCAN+rVV10 points of a first look at a cluster (first steps chosen on PET-OMat-S v1.0.0, corrected to them), in the DFT code, 2 runs (99 atoms): 21 to 38 s each on one H100.", "r²SCAN+rVV10 points that relax a cluster, in the DFT code (99 atoms): 9 s on one H100.", "r²SCAN+rVV10 points that relax a cluster (first steps chosen on PET-MAD-S v1.6.0, corrected to them), in the DFT code, 2 runs (99 atoms): 15 to 52 s each on one H100.", "r²SCAN+rVV10 points that relax a cluster (first steps chosen on PET-OMat-S v1.0.0, corrected to them), in the DFT code (99 atoms): 22 s on one H100.", "r²SCAN+rVV10 points that relax a cluster, with the search for lower states, in the DFT code (99 atoms): 33 s on one H100.", "r²SCAN+rVV10 points that relax a cluster, with the search for lower states (first steps chosen on PET-OMat-S v1.0.0, corrected to them), in the DFT code (99 atoms): 41 s on one H100.", "PBEsol points that relax a cluster, with the search for lower states, in the DFT code (99 atoms): 52 s on one H100.", "rev-vdW-DF2 points that relax a cluster, with the search for lower states, in the DFT code (99 atoms): 65 s on one H100.", "r²SCAN+rVV10 single points of a cluster lifted off its slab, with the search for lower states, in the DFT code, 2 runs (3 atoms): 10 to 15 s each on one H100.", "PBEsol points that relax a cluster, with the search for lower states (first steps chosen on PET-OMat-S v1.0.0, corrected to them), in the DFT code (99 atoms): 23 s on one H100.", "rev-vdW-DF2 points that relax a cluster, with the search for lower states (first steps chosen on PET-OMat-S v1.0.0, corrected to them), in the DFT code (99 atoms): 27 s on one H100."]}